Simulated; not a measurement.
{"film": "amorphous In–Sn oxide (In:Sn = 5:1)", "defect": "one H in an oxygen vacancy", "series": "Single H atoms in oxygen vacancies in amorphous In–Sn oxide (In:Sn = 5:1), from site to site", "method": "Plane-wave PAW DFT in our DFT code, at the one k-point (¼, ¼, ¼) and at the film's own fixed lattice. r²SCAN found the structures, with the middle of a smooth cutoff at 330 eV in the searches and then at 540 eV. HSE06, DD-PBE0 and HISS are single points at those structures, at 510 eV. DD-PBE0 has 1/ε∞ = 0.242 of exact exchange, by the film's calculated ε∞, and HISS is a double range-separated hybrid. An even number of electrons was relaxed without spin, and then tested for a lower magnetic state in r²SCAN, but in the hybrids only at saddles with a narrow gap. \"HSE06, relaxed\" is no single point, but has each structure converged again in HSE06. At each charge DFT relaxed starting structures about the site, and for a full shell that stayed there a learned potential proposed more. The lowest form at the site was taken, which needn't be the lowest in the cell. Where hops were searched, it then settled, step by step, into any lower minimum that it reaches with its electrons kept, either over less than 0.2 eV or, if that minimum is no hop away, by a way no higher than its lowest hop. Values are for the settled form unless they say otherwise. Only forms with the H on metal were searched, and a hydroxyl beside trapped electrons may lie lower, as one did by 1.1 eV in r²SCAN in a cell of amorphous SnO₂. Further electrons count as the defect's if a metal within 4.2 Å of the H has a good share of them, so their trap may be a new bond beside it. Some starts at −1 moved metals, an O or the H by 1 to 3 Å to make room for one, and how fast such a form arises is unknown. The learned potential followed up only the first round of those starts, and only where that gave a new or lower form. A hop moves an O or H by over 1.5 Å to another site, or changes what an H is bonded to. It keeps any trapped electrons at every minimum and saddle on its way, and in r²SCAN has a barrier back of at least 0.15 eV. Its barrier is r²SCAN's highest saddle over the start, with no zero-point energy or correction for images. Where it has several, those within 0.1 eV of that one were tested too, and some lower ones, as where its prefactor is large. Its rate adds the waiting time over any of them that lengthens the wait by a quarter or more in some method. An untested one may still be the slowest. A rate is along that one way, and counts no time in any minimum but the start. A hop's end may fall further. A single hop may be undone, so these aren't the activation energies of diffusion. Climbing-image nudged elastic bands (NEBs) ran towards the likeliest neighbouring minima. A saddle was sought at each hump, and any that converged was relaxed down both sides, until saddles, or NEBs with no hump, joined the two ends, or a few rounds had run. The lowest hops found are given, with each sort of end in turn. Rates are from harmonic transition-state theory with quantum modes and no thermal expansion, times Skodje and Truhlar's tunnelling factor for a parabolic barrier. A prefactor is one saddle's rate divided by exp(−barrier/kT), so it includes the zero-point energy, which the barrier leaves out. Every method's rate has r²SCAN's prefactor, in which any other mode within 15 cm⁻¹ of zero counts as 15. The modes are the whole cell's, at the lower cutoff. Structures and charges are r²SCAN's. A metal counts as bonded to O and to H within 2.65 and 2.45 Å for In and 2.6 and 2.35 Å for Sn. A bond to O is broken or made if it passes that by 0.15 Å on both sides. Coordinates are in Å from the O, the vacant site, the H or the middle of two H.", "film's_making": "The film is modelled by 6 cubic and periodic cells of 155 atoms, with no surface and no hydrogen of their own. They're fully oxidised (In at +3, Sn at +4), so no cation dopes them, and they have no carriers. A learned potential cooled each from a melt, at 30 K/ps from 1,900 to 700 K, at no pressure. Its cations began mixed at random, and cells so small can't show whether they would separate. 3 more of this film's cells were dropped for beginning to crystallise. r²SCAN relaxed the cells to zero pressure, though a cube keeps a shear stress, mostly of 1 to 2 GPa, and aged them: it put a vacancy (neutral, and +2) or a proton at each O, or a hydride beside each metal atom, relaxed, undid that and relaxed again, and kept forms that were over 0.04 eV lower with no O–O or metal–metal bond. A wider search can still find lower ones. A sputtered or ALD film isn't made so, and its structure may differ.", "known_errors": "A random sample of defects was repeated, across some tens of amorphous oxides of In or Sn with various other cations. At the same structures, 55 r²SCAN barriers differed in VASP by 0.04 eV (root mean square; 5% of their mean). Against the RPA at the same structures, 227 barriers differed by 14% of their mean in r²SCAN, 8% in HSE06, 7% in DD-PBE0 and 18% in HISS (root mean squares). On average r²SCAN's were 7% lower, and HISS's 7% higher. The following tests are of the same methods in amorphous In–Ga–Zn oxides, and not in this film. At 34 sites r²SCAN's search was repeated with twice the effort and another seed. Of their 50 lowest barriers, 37 stayed within 0.05 eV. The rest moved by a median of 24%, and three several-fold, mostly as the defect began in another form. At the full cutoff and with opposite finite differences, 12 hops' r²SCAN prefactors moved by 0.08 of a decade (root mean square; 20%), but the harmonic approximation itself wasn't tested. Converged again in cells eight times as large, in r²SCAN at the lower cutoff, 61 barriers moved by 0.10 eV (root mean square; 12% of their mean), and most where the defect rearranges the film widely. Nine more had saddles whose filled level lay over r²SCAN's conduction edge or within 0.3 eV of it, and at least four of those ionised. Even with their electrons kept at the defect, the nine fell by 25% on average (17% in HSE06 at those structures), and two by over 75%.", "lab_check": "Nothing that this method gives for defects in this film has been checked against measurements. Against six measured amorphous oxides with Sn or Mg, HSE06's gaps were on average 31% too narrow, and HISS's and DD-PBE0's 12 and 15% off (root mean squares). What follows is of the same method in oxides of In, Ga and Zn alone. We found no measured barrier or rate that is known to be this defect's, so these values are unchecked. Models of films' anneals and transistors' drift that were built on like calculations have missed their tests against measurements.", "cell": {"atoms": "In50 Sn10 O95", "side_Å": 12.63, "film's_density_g/cm³": 6.92}, "site": "cell 1, site 142 (In4), an O that was chosen at random, apart from its cell's others", "charges": [{"charge": "+1", "start": {"vacant_O_site_in_the_perfect_film": {"its_metals_(and_how_many_O_each_has)": "In at 2.14 Å (5 O), In at 2.16 Å (6 O), In at 2.20 Å (6 O), In at 2.26 Å (6 O)", "Bader_charge_e": -1.29, "electron's_potential_energy_over_the_mean_at_O_eV": -0.17}, "hydrogen_is": "H on metal", "hydrogen": [{"nearest_O_Å": 2.56, "its_metals": "In at 2.06 Å (4 O), In at 2.13 Å (5 O), In at 2.15 Å (5 O)", "Bader_charge_e": -0.51}]}, "search": "36 relaxations at neighbouring places, 7 NEBs and 10 saddles", "ionising": "It can give electrons to the conduction band, as it becomes a hydroxyl. In r²SCAN the lowest such way found has its top 1.26 eV over the start. That is only an upper bound, and has no rate, since the band lies well over its true edge at this k-point. That way is lower than any hop that was found at this charge, so in r²SCAN it would probably ionise first.", "hops": [{"hop": "H moves among the metals", "saddles_on_the_way": 1, "H_moves_Å": [3.4], "film's_change": {"furthest_move": "O by 1.04 Å", "move_over_0.5_Å": "2 O and 1 In", "bonds_broken": "4 In–O", "bonds_made": "3 In–O"}, "saddle": {"its_unstable_mode_moves_most": "H", "hydrogen": [{"nearest_O_Å": 2.4, "its_metals": "In at 1.85 Å (5 O), In at 1.86 Å (5 O)", "Bader_charge_e": -0.4}], "atoms_within_3.5_Å_of_the_moving_H_xyz": "H 0.00 0.00 0.00; In 1.06 1.48 -0.32; In -0.45 -1.81 0.00; O -0.70 2.11 0.90; O 0.03 -1.50 -2.02; O -2.33 -0.92 0.42; O 2.53 0.01 -0.17; O -0.71 -1.39 2.59; In 2.08 -1.07 -2.13; O 1.75 1.08 -2.45; O 0.97 -3.13 0.91", "imaginary_wavenumber_cm⁻¹": 157}, "end": {"hydrogen_is": "H on metal", "hydrogen": [{"nearest_O_Å": 2.582, "its_metals": "In at 1.90 Å (5 O), In at 1.94 Å (5 O)", "Bader_charge_e": -0.44}]}, "end_over_the_start_eV": {"r²SCAN": 1.2, "HSE06": 1.16, "DD-PBE0": 1.17, "HISS": 1.17, "HSE06, relaxed": 1.1}, "barrier_eV": {"r²SCAN": 1.37, "HSE06": 1.28, "DD-PBE0": 1.29, "HISS": 1.25, "HSE06, relaxed": 1.26}, "barrier's_range_across_methods": {"eV": 0.12, "percent_of_their_mean": 9}, "repeats": [{"method": "Exact exchange with RPA correlation in our DFT code, on r²SCAN's orbitals, with a screening cutoff of 200 eV and at the same k-point and structures. The program warns of so coarse a mesh, but in one InGaZnO₄ cell a 2×2×2 one moved a level and two barriers by under 0.01 eV (about 1% of a barrier).", "barrier_eV": 1.31}], "zero-point_change_eV": 0.04, "rates": {"100 °C": {"prefactor_THz": 2.1, "log10_of_the_rate_per_second": {"r²SCAN": -6.1, "HSE06": -5.0, "DD-PBE0": -5.1, "HISS": -4.5, "HSE06, relaxed": -4.7}, "range_in_decades": 1.6, "H's_rate_over_D's": 1.0}, "250 °C": {"prefactor_THz": 3.1, "log10_of_the_rate_per_second": {"r²SCAN": -0.7, "HSE06": 0.1, "DD-PBE0": 0.0, "HISS": 0.5, "HSE06, relaxed": 0.3}, "range_in_decades": 1.2, "H's_rate_over_D's": 1.0}, "400 °C": {"prefactor_THz": 3.6, "log10_of_the_rate_per_second": {"r²SCAN": 2.3, "HSE06": 3.0, "DD-PBE0": 2.9, "HISS": 3.2, "HSE06, relaxed": 3.1}, "range_in_decades": 0.9, "H's_rate_over_D's": 1.1}}}]}], "note_on_the_runs": "A run of rough relaxations has up to four, with the time of all and the steps of the longest.", "run_times": ["rough r²SCAN relaxations of a search, in our DFT code, 9 runs (155 atoms): 380 to 1,039 s each on 4 vCPUs (AMD EPYC, Intel Xeon).", "rough r²SCAN bands, with their saddles and descents, in our DFT code, 7 runs (155 atoms): 632 to 3,935 s each on 4 vCPUs (AMD EPYC, Intel Xeon).", "r²SCAN saddle search and single point, in our DFT code, 2 runs (155 atoms): 266 to 636 s each on 8 vCPUs (AMD EPYC, Intel Xeon).", "single points in HSE06, DD-PBE0, HISS, with the search for lower states, in our DFT code, 2 runs (155 atoms): 36 to 42 s each on one H100.", "HSE06 saddle search and single point, in our DFT code (155 atoms): 31 s on one H100.", "r²SCAN relaxation and single point, in our DFT code (155 atoms): 380 s on 8 vCPUs (Intel Xeon).", "HSE06 relaxation and single point, in our DFT code (155 atoms): 27 s on one H100.", "the whole cell's rough r²SCAN force constants, by finite differences, in our DFT code, 2 runs (155 atoms): 178 to 198 s each on one H100.", "single point with r²SCAN, then the RPA, in our DFT code, 2 runs (155 atoms): 79 to 82 s each on one H100."]}